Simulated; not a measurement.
{"formula": "Mg2Ni3Ir", "space_group": "P6_3/mmc", "property": "magnetic ground state among collinear orders", "method": {"name": "r²SCAN", "program": "dft", "known_error": "On metals of V to Ni other than oxides and halides in our tests, it told rightly whether a magnet has a net moment or is an antiferromagnet in 82 of 96, made strong magnets' net moments 14% too large on average, and gave moments to 13 of 22 that have no magnetic order. Its competing phases and elements may have used any of our builds. Put on one zero, their energies agreed within 0.13 meV per atom in nine of ten, but about one magnetic run in fifty ended in another state."}, "notes": ["The moments are spins alone, and a site's is that within a sphere whose radius is about 0.4 of its atom's shortest bond.", "The values with spin–orbit coupling rest on a further run, with no atom moved and the spins started along c. All the others leave it out.", "Moments that are too large can reverse the polarisation's sign, as they do in iron.", "In our tests r²SCAN made most magnetic metals' net moments too large, a few by over half. A weak moment can be several times too large, and even a large one may not be real."], "caution": "Some of these results are doubtful; see the notes after them.", "values": {"magnetic_order": "ferromagnetic", "kind_of_order_is_decided_in_this_method": true, "net_moment_μB_per_formula_unit": 1.39, "magnetisation_T": 0.2, "site_moments_μB": {"Ni": 0.44, "Ir": 0.26}, "spin_polarisation_at_fermi_level_percent": -31, "with_spin_orbit": {"sizes_of_spin_moments_μB": {"Ni": 0.44, "Ir": 0.26}, "net_spin_moment_μB_per_formula_unit": 1.43}, "without_it_on_the_same_k_points": {"sizes_of_spin_moments_μB": {"Ni": 0.47, "Ir": 0.28}, "net_spin_moment_μB_per_formula_unit": 1.52}, "list_of_orders": [{"order": "parallel spins", "energy_meV_per_magnetic_atom": 0}, {"order": "spins opposed in all of the Ni–Ni pairs at 4.15 Å (0.2 μB on only 2/3 of the Ni and 0.1 μB on Ir)", "energy_meV_per_magnetic_atom": 15.5}, {"order": "no moments", "energy_meV_per_magnetic_atom": 16.5}]}, "structure": {"cell": {"a": 4.794, "c": 8.163}, "sites": [["Mg", "4f", "1/3", "2/3", 0.0634], ["Ni", "6h", 0.8292, 0.6584, 0.25], ["Ir", "2a", 0, 0, 0]], "relaxed_in": "r²SCAN", "starting_structure": "a guess, made by putting other elements into another crystal's structure, and relaxing or resizing it with learned potentials"}, "ground_state": {"method": "r²SCAN", "program": "dft", "energy_above_hull_meV_per_atom": 0}, "notes_on_the_results": {"notes": ["By their coarse meshes of k-points, the list's energies can be several meV off.", "The polarisation is averaged over about 0.1 eV, and is negative since it favours the minority spin.", "Learned potentials relaxed some other structures of this formula and put them higher, and DFT didn't calculate them, so one may still be lower.", "DFT often gives a metal weak moments that the real one lacks, so this one's may not be real.", "This is the lowest state found from eight collinear starts. The list's distances and energies, per Ni or Ir atom, are from rougher runs with fewer k-points, on the structure relaxed from parallel spins. With the two compared states relaxed and with the full k-points, the best other state, which has no moments, lies 14.9 meV per Ni or Ir atom higher."]}}